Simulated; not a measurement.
{"material": "P4₃2₁2 ZnP₂(001) on P6₃/mmc BN(0001)", "family": "junctions of semiconductors and insulators", "design": {"substrate": "BN", "film": "ZnP2", "fit": 1}, "method": "One abrupt interface between two stoichiometric slabs in vacuum, at 0 K, with the film strained to the substrate. Indices are on the axes of each space group's standard setting. Each crystal was relaxed beforehand in r²SCAN+rVV10 in VASP. The learned potential PET-MAD ranked its faces and endings, and with D3 chose the arrangement, and but for magnetic metals and some other magnets set the film's thinning and inner displacements and each slab's far face, which DFT holds as they are. r²SCAN+rVV10 in our DFT code (PAW, 480 eV, dipole correction) relaxed up to 6 Å on each side of the interface, and the same atoms of each slab alone, for up to three pairs of endings. The values are those of the pair with the highest work of separation less the cost of its two cuts, which is the potential's less what the bare slabs gain in DFT. Band edges are those of the unstrained bulk crystals in HSE06, plus any spin–orbit shift from r²SCAN in VASP, lined up by the atoms' potentials in each slab's middle, and followed to the interface along any field there.", "check_against_measurements": {"summary": "The valence offsets were compared with published measurements on 103 pairs, whatever face was measured, and the conduction offsets on 40, many of them derived from measured gaps. They were 0.91 and 0.93 eV off (root mean square). Half of the valence offsets were within 0.38 eV, but 19 missed by over 1 eV, and the worst by 3.9 eV. Sorted afterwards, those with a face that is said to be made neutral by a partly filled plane, or with a warning of a field, did no better than predicting no change, and those with a gap of over 6 eV were about 1.2 eV off. The work and the dipole are unchecked. About a fifth of the library was added after this comparison: most of its magnets, ordered alloys and semimetals, every crystal of over 24 atoms, and those with Pr, Nd or a noble gas.", "properties": {"valence offset": {"bar": "missed, with a mean error in a change of 0.92 eV, against a bar of 0.35 and 1.76 for predicting no change", "least_change_taken_as_resolved": "0.95 eV"}, "conduction offset": {"bar": "missed, with a mean error in a change of 0.70 eV, against a bar of 0.35 and 1.42 for predicting no change", "least_change_taken_as_resolved": "0.95 eV"}}}, "warnings": ["Nothing tests how far the two crystals would react in time, or whether this interface could be grown. Other faces, endings or oxygen contents can give very different values."], "substrate": {"formula": "BN", "space_group": "P6_3/mmc", "lattice_lengths_A": [2.502, 2.502, 6.471], "face": "(0001)", "cells_in_the_ending": 1, "outer_planes_before_relaxing": "BN, BN at 3.2 Å", "on_the_relaxed_bare_face": "each element's outermost atom lies at a depth of 0.0 Å for B and 0.0 Å for N", "hse06_gap_eV": 5.52, "r2scan_rvv10_gap_without_spin_orbit_coupling_eV": 4.72, "spin_orbit_coupling_included": false, "bare_ionisation_energy_eV": 6.59, "bare_electron_affinity_eV": 1.07}, "film": {"formula": "ZnP2", "space_group": "P4_32_12", "lattice_lengths_A": [5.037, 5.037, 18.366], "face": "(001)", "cells_in_the_ending": 1, "outer_planes_before_relaxing": "ZnP, P₂ at 1.4 Å, ZnP at 2.7 Å", "on_the_relaxed_bare_face": "each element's outermost atom lies at a depth of 0.0 Å for P and 0.4 Å for Zn", "note": "The lattice lengths are the unstrained crystal's, and the bare levels the strained film's.", "hse06_gap_eV": 2.12, "r2scan_rvv10_gap_without_spin_orbit_coupling_eV": 1.59, "spin_orbit_coupling_included": true, "bare_ionisation_energy_eV": 5.36, "bare_electron_affinity_eV": 3.23}, "fit": "3 cells of ZnP₂(001) on 14 of BN(0001), with [100] along [11-20], in 75.9 Å² and 240 atoms; the film is strained by +4.1% and −4.2% in the plane and +0.2% along its normal", "values": {"valence_offset_eV": 1.57, "conduction_offset_eV": -1.83, "work_of_separation_J_per_m2": 0.28, "shortest_distance_across_A": 3.24, "interface_dipole_eV": 0.34, "alignment": "straddling (type I), with the lower conduction edge in ZnP₂ and the higher valence edge in ZnP₂"}, "standard_errors": {}, "definitions": {"valence_offset_eV": "The film's valence edge less the substrate's.", "conduction_offset_eV": "The film's conduction edge less the substrate's.", "work_of_separation_J_per_m2": "The energy to part the interface into two relaxed slabs, with the film still strained.", "shortest_distance_across_A": "The shortest distance between an atom of the substrate and one of the film.", "interface_dipole_eV": "How far joining raises the film's levels against the substrate's, from where a common vacuum level puts them."}, "search": ["the learned potential PET-MAD, with D3's dispersion, relaxed 32 placings, and has a work of separation of 0.28 J/m² for this one", "BN ends, before relaxing and in one cell of its face, in BN, BN at 3.2 Å", "ZnP₂ ends, before relaxing and in one cell of its face, in ZnP, P₂ at 1.4 Å, ZnP at 2.7 Å", "ZnP₂ is chiral, and the search may have laid it in either hand"], "other_endings": [], "bonding": "shortest distance across 3.24 Å (P–B, the film's atom first); contacts within 1.17 times their covalent radii and 0.7 Å of both atoms' shortest: none", "structure": {"cell_A": [[-5.005, 0.0, 0.0], [1.251, -15.169, 0.0], [0.0, 0.0, 50.4]], "symbols": "B N B N B N B N B N B N B N B N B N B N B N B N B N B N B N B N B N B N B N B N B N B N B N B N B N B N B N B N B N B N B N B N B N B N B N B N B N B N B N B N B N B N B N B N B N B N B N B N B N B N B N B N B N B N B N B N B N B N B N B N B N B N B N B N B N B N B N B N B N B N B N B N B N B N B N B N B N B N B N B N B N B N B N B N Zn P P P P Zn Zn P P P P Zn Zn P P P P Zn Zn P P P P Zn Zn P P P P Zn Zn P P P P Zn Zn P P P P Zn Zn P P P P Zn Zn P P P P Zn Zn P P P P Zn Zn P P P P Zn Zn P P P P Zn", "substrate_atoms": 168, "positions_from_the_learned_potential_A": [[-2.49, -11.56, 7.07], [-1.23, -12.28, 7.07], [-1.26, -12.29, 10.39], [-2.51, -11.57, 10.39], [-2.5, -11.56, 13.76], [-1.25, -12.28, 13.76], [-1.25, -12.28, 17.0], [-2.5, -11.56, 17.0], [-2.5, -11.55, 20.37], [-1.25, -12.28, 20.37], [-1.28, -12.28, 23.71], [-2.53, -11.56, 23.75], [-3.74, -9.39, 7.07], [-2.49, -10.11, 7.07], [-2.51, -10.12, 10.39], [-3.76, -9.4, 10.39], [-3.75, -9.39, 13.76], [-2.5, -10.11, 13.76], [-2.5, -10.11, 17.0], [-3.75, -9.39, 17.0], [-3.76, -9.39, 20.37], [-2.5, -10.11, 20.37], [-2.54, -10.11, 23.72], [-3.79, -9.39, 23.7], [0.02, -11.56, 7.07], [-3.74, -12.28, 7.07], [-3.76, -12.29, 10.39], [-0.01, -11.57, 10.39], [-0.0, -11.56, 13.76], [-3.75, -12.28, 13.76], [-3.75, -12.28, 17.0], [-0.0, -11.56, 17.0], [-0.0, -11.56, 20.37], [-3.76, -12.28, 20.37], [-3.79, -12.28, 23.72], [-0.03, -11.56, 23.71], [-1.23, -9.39, 7.07], [0.02, -10.11, 7.07], [-0.01, -10.12, 10.39], [-1.26, -9.4, 10.39], [-1.25, -9.39, 13.76], [-0.0, -10.11, 13.76], [-0.0, -10.11, 17.0], [-1.25, -9.39, 17.0], [-1.25, -9.39, 20.37], [-0.0, -10.11, 20.37], [-0.03, -10.11, 23.71], [-1.28, -9.39, 23.69], [-2.49, -7.22, 7.07], [-1.23, -7.95, 7.07], [-1.26, -7.96, 10.39], [-2.51, -7.23, 10.39], [-2.5, -7.22, 13.76], [-1.25, -7.95, 13.76], [-1.25, -7.95, 17.0], [-2.5, -7.22, 17.0], [-2.5, -7.22, 20.36], [-1.25, -7.94, 20.36], [-1.28, -7.95, 23.69], [-2.54, -7.22, 23.71], [-3.74, -5.06, 7.07], [-2.49, -5.78, 7.07], [-2.51, -5.79, 10.39], [-3.76, -5.07, 10.39], [-3.75, -5.06, 13.76], [-2.5, -5.78, 13.76], [-2.5, -5.78, 17.0], [-3.75, -5.06, 17.0], [-3.76, -5.05, 20.35], [-2.5, -5.78, 20.35], [-2.53, -5.78, 23.68], [-3.79, -5.05, 23.68], [0.02, -7.22, 7.07], [-3.74, -7.95, 7.07], [-3.76, -7.96, 10.39], [-0.01, -7.23, 10.39], [-0.0, -7.22, 13.76], [-3.75, -7.95, 13.76], [-3.75, -7.95, 17.0], [-0.0, -7.22, 17.0], [-0.0, -7.22, 20.36], [-3.76, -7.94, 20.36], [-3.79, -7.95, 23.7], [-0.03, -7.22, 23.67], [-1.23, -5.06, 7.07], [0.02, -5.78, 7.07], [-0.01, -5.79, 10.39], [-1.26, -5.07, 10.39], [-1.25, -5.06, 13.76], [-0.0, -5.78, 13.76], [-0.0, -5.78, 17.0], [-1.25, -5.06, 17.0], [-1.25, -5.05, 20.35], [-0.0, -5.78, 20.35], [-0.03, -5.78, 23.68], [-1.28, -5.06, 23.67], [-2.49, -2.89, 7.07], [-1.23, -3.61, 7.07], [-1.26, -3.62, 10.39], [-2.51, -2.9, 10.39], [-2.5, -2.89, 13.76], [-1.25, -3.61, 13.76], [-1.25, -3.61, 17.0], [-2.5, -2.89, 17.0], [-2.5, -2.89, 20.35], [-1.25, -3.61, 20.35], [-1.28, -3.61, 23.65], [-2.53, -2.89, 23.65], [-3.74, -0.72, 7.07], [-2.49, -1.44, 7.07], [-2.51, -1.45, 10.39], [-3.76, -0.73, 10.39], [-3.75, -0.72, 13.76], [-2.5, -1.44, 13.76], [-2.5, -1.44, 17.0], [-3.75, -0.72, 17.0], [-3.75, -0.72, 20.35], [-2.5, -1.44, 20.35], [-2.53, -1.45, 23.68], [-3.78, -0.72, 23.7], [0.02, -2.89, 7.07], [-3.74, -3.61, 7.07], [-3.76, -3.62, 10.39], [-0.01, -2.9, 10.39], [-0.0, -2.89, 13.76], [-3.75, -3.61, 13.76], [-3.75, -3.61, 17.0], [-0.0, -2.89, 17.0], [-0.0, -2.89, 20.35], [-3.76, -3.61, 20.35], [-3.79, -3.61, 23.66], [-0.03, -2.89, 23.62], [-1.23, -0.72, 7.07], [0.02, -1.44, 7.07], [-0.01, -1.45, 10.39], [-1.26, -0.73, 10.39], [-1.25, -0.72, 13.76], [-0.0, -1.44, 13.76], [-0.0, -1.44, 17.0], [-1.25, -0.72, 17.0], [-1.25, -0.72, 20.35], [-0.0, -1.44, 20.35], [-0.03, -1.45, 23.67], [-1.28, -0.72, 23.69], [-1.23, -13.72, 7.07], [0.02, -14.45, 7.07], [-0.01, -14.46, 10.39], [-1.26, -13.73, 10.39], [-1.25, -13.72, 13.76], [-0.0, -14.45, 13.76], [-0.0, -14.45, 17.0], [-1.25, -13.72, 17.0], [-1.25, -13.72, 20.36], [-0.0, -14.44, 20.36], [-0.03, -14.45, 23.69], [-1.28, -13.73, 23.69], [-3.74, -13.72, 7.07], [-2.49, -14.45, 7.07], [-2.51, -14.46, 10.39], [-3.76, -13.73, 10.39], [-3.75, -13.72, 13.76], [-2.5, -14.45, 13.76], [-2.5, -14.45, 17.0], [-3.75, -13.72, 17.0], [-3.76, -13.72, 20.36], [-2.5, -14.45, 20.36], [-2.53, -14.44, 23.7], [-3.78, -13.72, 23.69], [0.58, -9.06, 42.92], [-3.19, -5.6, 43.33], [-4.11, -7.0, 41.97], [-1.8, -4.64, 41.89], [-0.8, -6.22, 40.75], [-2.36, -7.94, 40.6], [-0.11, -5.36, 38.72], [-3.12, -8.69, 38.54], [-1.48, -9.56, 37.39], [-4.13, -7.09, 37.37], [-2.63, -6.14, 36.14], [-0.85, -7.81, 35.96], [-3.64, -5.4, 34.15], [0.0, -8.78, 33.99], [-4.21, -7.21, 32.76], [-1.57, -9.65, 32.71], [-2.53, -8.06, 31.57], [-0.97, -6.33, 31.42], [-3.22, -8.91, 29.53], [-0.21, -5.56, 29.37], [-1.84, -4.69, 28.21], [-4.27, -7.21, 28.19], [-0.58, -8.25, 26.84], [-2.29, -6.7, 27.16], [1.0, -14.11, 42.92], [-2.77, -10.66, 43.33], [-3.69, -12.06, 41.97], [-1.38, -9.7, 41.89], [-0.38, -11.27, 40.75], [-1.94, -13.0, 40.6], [0.31, -10.42, 38.72], [-2.7, -13.75, 38.54], [-1.06, -14.61, 37.39], [-3.71, -12.14, 37.37], [-2.21, -11.2, 36.14], [-0.43, -12.87, 35.96], [-3.22, -10.45, 34.15], [0.42, -13.84, 33.99], [-3.79, -12.27, 32.76], [-1.15, -14.7, 32.71], [-2.11, -13.12, 31.57], [-0.56, -11.38, 31.43], [-2.8, -13.96, 29.53], [0.21, -10.61, 29.38], [-1.42, -9.74, 28.21], [-3.86, -12.27, 28.2], [-0.17, -13.29, 26.84], [-1.89, -11.75, 27.16], [0.16, -4.0, 42.92], [-3.6, -0.54, 43.33], [-4.52, -1.95, 41.97], [-0.97, -14.76, 41.89], [-1.22, -1.16, 40.75], [-2.77, -2.88, 40.6], [-0.52, -0.3, 38.72], [-3.54, -3.64, 38.54], [-1.89, -4.5, 37.39], [-4.55, -2.03, 37.37], [-3.05, -1.08, 36.14], [-1.27, -2.76, 35.96], [-4.06, -0.34, 34.15], [-0.41, -3.73, 33.99], [-4.63, -2.15, 32.76], [-1.98, -4.59, 32.71], [-2.95, -3.01, 31.57], [-1.39, -1.27, 31.42], [-3.64, -3.85, 29.53], [-0.62, -0.5, 29.38], [-1.0, -14.79, 28.21], [-4.69, -2.15, 28.19], [-1.0, -3.18, 26.84], [-2.71, -1.63, 27.17]], "relaxed_positions_A": [[-2.49, -11.56, 7.07], [-1.23, -12.28, 7.07], [-1.26, -12.29, 10.39], [-2.51, -11.57, 10.39], [-2.5, -11.56, 13.76], [-1.25, -12.28, 13.76], [-1.25, -12.28, 17.0], [-2.5, -11.56, 17.0], [-2.51, -11.56, 20.33], [-1.26, -12.28, 20.33], [-1.27, -12.28, 23.66], [-2.52, -11.55, 23.7], [-3.74, -9.39, 7.07], [-2.49, -10.11, 7.07], [-2.51, -10.12, 10.39], [-3.76, -9.4, 10.39], [-3.75, -9.39, 13.76], [-2.5, -10.11, 13.76], [-2.5, -10.11, 17.0], [-3.75, -9.39, 17.0], [-3.76, -9.39, 20.34], [-2.51, -10.11, 20.34], [-2.52, -10.11, 23.68], [-3.77, -9.39, 23.67], [0.02, -11.56, 7.07], [-3.74, -12.28, 7.07], [-3.76, -12.29, 10.39], [-0.01, -11.57, 10.39], [0.0, -11.56, 13.76], [-3.75, -12.28, 13.76], [-3.75, -12.28, 17.0], [0.0, -11.56, 17.0], [-0.0, -11.56, 20.34], [-3.76, -12.28, 20.33], [-3.77, -12.28, 23.66], [-0.02, -11.55, 23.67], [-1.23, -9.39, 7.07], [0.02, -10.11, 7.07], [-0.01, -10.12, 10.39], [-1.26, -9.4, 10.39], [-1.25, -9.39, 13.76], [0.0, -10.11, 13.76], [0.0, -10.11, 17.0], [-1.25, -9.39, 17.0], [-1.25, -9.39, 20.34], [-0.0, -10.11, 20.34], [-0.02, -10.11, 23.67], [-1.27, -9.39, 23.65], [-2.49, -7.22, 7.07], [-1.23, -7.95, 7.07], [-1.26, -7.96, 10.39], [-2.51, -7.23, 10.39], [-2.5, -7.22, 13.76], [-1.25, -7.95, 13.76], [-1.25, -7.95, 17.0], [-2.5, -7.22, 17.0], [-2.51, -7.22, 20.33], [-1.26, -7.94, 20.33], [-1.27, -7.94, 23.66], [-2.52, -7.22, 23.68], [-3.74, -5.06, 7.07], [-2.49, -5.78, 7.07], [-2.51, -5.79, 10.39], [-3.76, -5.07, 10.39], [-3.75, -5.06, 13.76], [-2.5, -5.78, 13.76], [-2.5, -5.78, 17.0], [-3.75, -5.06, 17.0], [-3.76, -5.06, 20.32], [-2.51, -5.78, 20.32], [-2.52, -5.77, 23.65], [-3.77, -5.05, 23.64], [0.02, -7.22, 7.07], [-3.74, -7.95, 7.07], [-3.76, -7.96, 10.39], [-0.01, -7.23, 10.39], [0.0, -7.22, 13.76], [-3.75, -7.95, 13.76], [-3.75, -7.95, 17.0], [0.0, -7.22, 17.0], [-0.0, -7.22, 20.33], [-3.76, -7.95, 20.33], [-3.77, -7.94, 23.66], [-0.02, -7.22, 23.63], [-1.23, -5.06, 7.07], [0.02, -5.78, 7.07], [-0.01, -5.79, 10.39], [-1.26, -5.07, 10.39], [-1.25, -5.06, 13.76], [0.0, -5.78, 13.76], [0.0, -5.78, 17.0], [-1.25, -5.06, 17.0], [-1.26, -5.06, 20.32], [-0.01, -5.78, 20.32], [-0.02, -5.77, 23.63], [-1.27, -5.05, 23.63], [-2.49, -2.89, 7.07], [-1.23, -3.61, 7.07], [-1.26, -3.62, 10.39], [-2.51, -2.9, 10.39], [-2.5, -2.89, 13.76], [-1.25, -3.61, 13.76], [-1.25, -3.61, 17.0], [-2.5, -2.89, 17.0], [-2.51, -2.89, 20.32], [-1.26, -3.61, 20.31], [-1.27, -3.61, 23.61], [-2.52, -2.89, 23.6], [-3.74, -0.72, 7.07], [-2.49, -1.44, 7.07], [-2.51, -1.45, 10.39], [-3.76, -0.73, 10.39], [-3.75, -0.72, 13.76], [-2.5, -1.44, 13.76], [-2.5, -1.44, 17.0], [-3.75, -0.72, 17.0], [-3.76, -0.72, 20.32], [-2.51, -1.44, 20.32], [-2.52, -1.44, 23.61], [-3.77, -0.72, 23.63], [0.02, -2.89, 7.07], [-3.74, -3.61, 7.07], [-3.76, -3.62, 10.39], [-0.01, -2.9, 10.39], [0.0, -2.89, 13.76], [-3.75, -3.61, 13.76], [-3.75, -3.61, 17.0], [0.0, -2.89, 17.0], [-0.01, -2.89, 20.32], [-3.76, -3.61, 20.32], [-3.77, -3.61, 23.6], [-0.02, -2.88, 23.57], [-1.23, -0.72, 7.07], [0.02, -1.44, 7.07], [-0.01, -1.45, 10.39], [-1.26, -0.73, 10.39], [-1.25, -0.72, 13.76], [0.0, -1.44, 13.76], [0.0, -1.44, 17.0], [-1.25, -0.72, 17.0], [-1.26, -0.72, 20.32], [-0.01, -1.44, 20.32], [-0.02, -1.44, 23.61], [-1.27, -0.72, 23.62], [-1.23, -13.72, 7.07], [0.02, -14.45, 7.07], [-0.01, -14.46, 10.39], [-1.26, -13.73, 10.39], [-1.25, -13.72, 13.76], [0.0, -14.45, 13.76], [0.0, -14.45, 17.0], [-1.25, -13.72, 17.0], [-1.26, -13.72, 20.33], [-0.01, -14.45, 20.32], [-0.02, -14.44, 23.62], [-1.27, -13.72, 23.61], [-3.74, -13.72, 7.07], [-2.49, -14.45, 7.07], [-2.51, -14.46, 10.39], [-3.76, -13.73, 10.39], [-3.75, -13.72, 13.76], [-2.5, -14.45, 13.76], [-2.5, -14.45, 17.0], [-3.75, -13.72, 17.0], [-3.76, -13.72, 20.33], [-2.51, -14.45, 20.32], [-2.52, -14.44, 23.62], [-3.77, -13.72, 23.6], [0.55, -9.04, 42.95], [-3.22, -5.58, 43.36], [-4.14, -6.98, 42.0], [-1.83, -4.62, 41.92], [-0.83, -6.2, 40.78], [-2.39, -7.92, 40.63], [-0.14, -5.34, 38.75], [-3.15, -8.67, 38.57], [-1.51, -9.54, 37.42], [-4.16, -7.07, 37.4], [-2.66, -6.12, 36.16], [-0.88, -7.79, 35.99], [-3.67, -5.38, 34.18], [-0.03, -8.76, 34.02], [-4.24, -7.19, 32.79], [-1.6, -9.63, 32.74], [-2.58, -8.05, 31.59], [-1.01, -6.31, 31.45], [-3.22, -8.92, 29.53], [-0.23, -5.58, 29.38], [-1.83, -4.7, 28.2], [-4.28, -7.22, 28.19], [-0.57, -8.26, 26.81], [-2.3, -6.71, 27.15], [0.97, -14.09, 42.95], [-2.8, -10.64, 43.36], [-3.72, -12.04, 42.0], [-1.42, -9.68, 41.92], [-0.42, -11.25, 40.78], [-1.97, -12.98, 40.63], [0.28, -10.4, 38.75], [-2.74, -13.73, 38.57], [-1.09, -14.59, 37.42], [-3.74, -12.12, 37.4], [-2.25, -11.18, 36.16], [-0.47, -12.85, 35.99], [-3.26, -10.43, 34.18], [0.39, -13.82, 34.02], [-3.83, -12.25, 32.79], [-1.18, -14.68, 32.74], [-2.16, -13.11, 31.59], [-0.59, -11.37, 31.45], [-2.8, -13.97, 29.53], [0.19, -10.64, 29.38], [-1.42, -9.75, 28.2], [-3.86, -12.28, 28.19], [-0.16, -13.31, 26.81], [-1.89, -11.76, 27.15], [0.13, -3.98, 42.95], [-3.64, -0.52, 43.36], [-4.56, -1.93, 42.0], [-1.0, -14.74, 41.92], [-1.25, -1.14, 40.78], [-2.81, -2.86, 40.63], [-0.56, -0.28, 38.75], [-3.57, -3.62, 38.57], [-1.93, -4.48, 37.42], [-4.58, -2.01, 37.4], [-3.08, -1.07, 36.16], [-1.3, -2.74, 35.99], [-4.09, -0.32, 34.18], [-0.45, -3.71, 34.02], [-4.66, -2.13, 32.79], [-2.02, -4.57, 32.74], [-2.99, -3.0, 31.59], [-1.43, -1.25, 31.45], [-3.64, -3.86, 29.53], [-0.64, -0.52, 29.38], [-1.0, -14.8, 28.2], [-4.7, -2.17, 28.19], [-0.99, -3.2, 26.81], [-2.71, -1.65, 27.16]], "largest_force_eV_per_A": 0.045}, "run_times": ["structure search with the learned potential PET-MAD and D3 (240 atoms): 822 s on 16 vCPUs (Intel Xeon).", "r²SCAN+rVV10 potentials and edges of a bulk crystal in our DFT code, 2 runs (4 to 24 atoms): 3 to 7 s each on 16 vCPUs (AMD EPYC).", "HSE06 band edges of a bulk crystal in our DFT code (4 atoms): 4 s on 16 vCPUs (AMD EPYC).", "HSE06 band edges of a bulk crystal in our DFT code (24 atoms): 18 s on 60 vCPUs (AMD EPYC).", "r²SCAN+rVV10 relaxation of a slab in our DFT code, 3 runs (72 to 240 atoms): 139 to 701 s each on 16 vCPUs (Intel Xeon).", "r²SCAN+rVV10 single point of a slab in our DFT code, 3 runs (72 to 240 atoms): 44 to 251 s each on 16 vCPUs (Intel Xeon)."]}